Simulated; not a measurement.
{"series": "Diffusion of the host's own atoms along the Σ5 (310)[001] symmetric tilt boundary of metals", "what_changes": "the host", "about": "These values are gathered from the members' own records, and the series may have further members that aren't given here. A pair of members is compared in the methods that have both. The methods disagree on it if two put it in opposite orders, each by more than any stated margin, and it's otherwise too close to tell if one is within that margin. Signs are counted likewise. A percentage is null where the mean size is within the margin. Agreement between methods doesn't show that they're right.", "quantities": [{"quantity": "activation energy in the easiest direction, in eV", "methods_and_checks": [{"for": ["Al (fcc)", "Cu (fcc)", "Nb (bcc)", "Mo (bcc)", "Rh (fcc)", "Ag (fcc)", "Ta (bcc)", "W (bcc)", "Ir (fcc)", "Au (fcc)"], "about": "r²SCAN forms and saddles in the DFT code, from a learned potential's search, with the other methods as single points on those structures, scaled to their own lattices. They're at 0 K, with one defect in a small periodic cell. Each activation energy counts from the lowest state in its own cell, so a boundary that binds the mover can have a higher one than the crystal and still carry more. H, B, C, N and O were made to travel only as interstitials. This sort missed its lab check, of activation energies in metals. Differences between guests in one metal were off by 0.41 eV, or 148% of their measured size. Differences between metals' self-diffusion were off by 0.50 eV, or 54% of their measured size. Most guests' measurements are of the triple product, which includes segregation, and were compared with the route's top over the guest in the perfect crystal. The median of three of our higher-energy boundaries stood for a polycrystal. Each was taken in its easiest direction, though a real polycrystal needs the harder ones too."}, {"for": ["Co (fcc)", "Ni (fcc)", "Pt (fcc)"], "about": "Each activation energy counts from the lowest state in its own cell, so a boundary that binds the mover can have a higher one than the crystal and still carry more. H, B, C, N and O were made to travel only as interstitials. This sort missed its lab check, of activation energies in metals. Differences between guests in one metal were off by 0.41 eV, or 148% of their measured size. Differences between metals' self-diffusion were off by 0.50 eV, or 54% of their measured size. Most guests' measurements are of the triple product, which includes segregation, and were compared with the route's top over the guest in the perfect crystal. The median of three of our higher-energy boundaries stood for a polycrystal. Each was taken in its easiest direction, though a real polycrystal needs the harder ones too."}], "members": [{"member": "Al (fcc)", "r²SCAN": 0.69, "PBEsol": 0.55, "RPBE": 0.52}, {"member": "Co (fcc)"}, {"member": "Ni (fcc)"}, {"member": "Cu (fcc)", "r²SCAN": 0.62, "PBEsol": 0.61, "RPBE": 0.54}, {"member": "Nb (bcc)", "note": "For the Nb vacancy, at the boundary: in its lowest form the two sides have sheared by 0.4 Å, which one defect couldn't do to a wide boundary, so its energy depends on the cell's coverage. For the Nb interstitial, at the boundary: in its lowest form the two sides have sheared by 0.6 Å, which one defect couldn't do to a wide boundary, so its energy depends on the cell's coverage.", "r²SCAN": 0.15, "PBEsol": 0.39, "RPBE": 0.25}, {"member": "Mo (bcc)", "r²SCAN": 2.21, "PBEsol": 2.08, "RPBE": 2.05}, {"member": "Rh (fcc)", "r²SCAN": 1.32, "PBEsol": 1.43, "RPBE": 1.22}, {"member": "Ag (fcc)", "r²SCAN": 0.46, "PBEsol": 0.55, "RPBE": 0.44}, {"member": "Ta (bcc)", "r²SCAN": 1.77, "PBEsol": 1.8, "RPBE": 1.74}, {"member": "W (bcc)", "r²SCAN": 3.37, "PBEsol": 3.13, "RPBE": 3.1}, {"member": "Ir (fcc)", "r²SCAN": 2.09, "PBEsol": 2.11, "RPBE": 1.88}, {"member": "Pt (fcc)"}, {"member": "Au (fcc)", "r²SCAN": 0.43, "PBEsol": 0.49, "RPBE": 0.33}]}, {"quantity": "activation energy in the easiest direction less the perfect crystal's, in eV", "methods_and_checks": [{"for": ["Al (fcc)", "Cu (fcc)", "Nb (bcc)", "Mo (bcc)", "Rh (fcc)", "Ag (fcc)", "Ta (bcc)", "W (bcc)", "Ir (fcc)", "Au (fcc)"], "about": "r²SCAN forms and saddles in the DFT code, from a learned potential's search, with the other methods as single points on those structures, scaled to their own lattices. They're at 0 K, with one defect in a small periodic cell. Each activation energy counts from the lowest state in its own cell, so a boundary that binds the mover can have a higher one than the crystal and still carry more. H, B, C, N and O were made to travel only as interstitials. This sort missed its lab check, of activation energies in metals. Differences between guests in one metal were off by 0.41 eV, or 148% of their measured size. Differences between metals' self-diffusion were off by 0.50 eV, or 54% of their measured size. Most guests' measurements are of the triple product, which includes segregation, and were compared with the route's top over the guest in the perfect crystal. The median of three of our higher-energy boundaries stood for a polycrystal. Each was taken in its easiest direction, though a real polycrystal needs the harder ones too."}, {"for": ["Co (fcc)", "Ni (fcc)", "Pt (fcc)"], "about": "Each activation energy counts from the lowest state in its own cell, so a boundary that binds the mover can have a higher one than the crystal and still carry more. H, B, C, N and O were made to travel only as interstitials. This sort missed its lab check, of activation energies in metals. Differences between guests in one metal were off by 0.41 eV, or 148% of their measured size. Differences between metals' self-diffusion were off by 0.50 eV, or 54% of their measured size. Most guests' measurements are of the triple product, which includes segregation, and were compared with the route's top over the guest in the perfect crystal. The median of three of our higher-energy boundaries stood for a polycrystal. Each was taken in its easiest direction, though a real polycrystal needs the harder ones too."}], "members": [{"member": "Al (fcc)", "r²SCAN": -0.83, "PBEsol": -0.84, "RPBE": -0.72}, {"member": "Co (fcc)"}, {"member": "Ni (fcc)"}, {"member": "Cu (fcc)", "r²SCAN": -1.35, "PBEsol": -1.46, "RPBE": -1.15}, {"member": "Nb (bcc)", "note": "For the Nb vacancy, at the boundary: in its lowest form the two sides have sheared by 0.4 Å, which one defect couldn't do to a wide boundary, so its energy depends on the cell's coverage. For the Nb interstitial, at the boundary: in its lowest form the two sides have sheared by 0.6 Å, which one defect couldn't do to a wide boundary, so its energy depends on the cell's coverage.", "r²SCAN": -3.07, "PBEsol": -2.87, "RPBE": -2.82}, {"member": "Mo (bcc)", "r²SCAN": -2.21, "PBEsol": -2.14, "RPBE": -1.9}, {"member": "Rh (fcc)", "r²SCAN": -2.38, "PBEsol": -2.64, "RPBE": -2.22}, {"member": "Ag (fcc)", "r²SCAN": -0.99, "PBEsol": -1.17, "RPBE": -0.75}, {"member": "Ta (bcc)", "r²SCAN": -2.12, "PBEsol": -2.04, "RPBE": -1.84}, {"member": "W (bcc)", "r²SCAN": -2.12, "PBEsol": -2.02, "RPBE": -1.78}, {"member": "Ir (fcc)", "r²SCAN": -2.24, "PBEsol": -2.59, "RPBE": -2.19}, {"member": "Pt (fcc)"}, {"member": "Au (fcc)", "r²SCAN": -0.51, "PBEsol": -0.79, "RPBE": -0.44}]}]}